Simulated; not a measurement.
{"film": "amorphous In–Ga–Zn oxide (In:Ga:Zn = 1:4:1)", "defect": "one F in place of an O", "series": "F atoms in place of O in amorphous In–Ga–Zn oxide (In:Ga:Zn = 1:4:1), from site to site", "method": "Plane-wave PAW DFT in our DFT code, at the one k-point (¼, ¼, ¼) and at the film's own fixed lattice. r²SCAN found the structures, with the middle of a smooth cutoff at 330 eV in the searches and then at 540 eV. HSE06, DD-PBE0 and HISS are single points at those structures, at 510 eV. DD-PBE0 has 1/ε∞ = 0.294 of exact exchange, by the film's calculated ε∞, and HISS is a double range-separated hybrid. An even number of electrons was relaxed without spin, and then tested for a lower magnetic state in r²SCAN, but not in the hybrids. \"HSE06, relaxed\" is no single point, but has each structure converged again in HSE06. At each charge DFT relaxed starting structures about the site. Where a first round of those gave a form of the wanted sort, with an even number of electrons, a learned potential proposed more. The lowest form of that sort was taken, which needn't be the lowest in the cell. Where hops were searched, it then settled, step by step, into any lower minimum that it reaches with its charge kept, either over less than 0.2 eV or, if that minimum is no hop away, by a way no higher than its lowest hop. The film wasn't annealed about it. At +1 it's the ion F⁻ at the chosen O's site, or within 2.5 Å of it. At −1, r²SCAN searched for a form that traps two further electrons on metals, of which one lies within 4.2 Å of that site or of the ion. Where there is none, or the level (+1/−1) lies over the conduction edge, it's a shallow donor as far as this search shows, and any such trap is at most metastable. Its starts had the ion at or beside its site, so that form and level are for an ion that has had no time to diffuse away. Parting into a neutral vacancy and a distant ion is often lower, and is estimated apart, where both were calculated. That adds the vacancy's formation energy to that of the added ion that is its cell's lowest in r²SCAN, with no interaction or barrier. Charge 0 wasn't searched, since all three traps of one electron that we tested gave it to the band in a larger cell. A hop moves the defect by over 1.5 Å, or changes which anions are bonded to each other. It keeps its charge all the way, and in r²SCAN has a barrier back of at least 0.15 eV. Ways on which the charge leaves for a band weren't aimed at, and don't count. A move of under 2.5 Å counts only if the ion both loses a metal and gains one. Changing places with an O was hardly searched. A hop may only cross the void that it's in, and leaving that can take several times as much, so the lowest doesn't show how mobile it is. Its hops were aimed at places between the film's atoms. Most leave its own site vacant, though an O may move in. Those by way of a second vacancy, which may be far lower, weren't searched. A hop's barrier is r²SCAN's highest saddle over the start, with no zero-point energy or correction for images. Where it has several, those within 0.1 eV of that one were tested too, and some lower ones, as where its prefactor is large. Its rate adds the waiting time over any of them that lengthens the wait by a quarter or more in some method. An untested one may still be the slowest. A rate is along that one way, and counts no time in any minimum but the start. A hop's end may fall further. A single hop may be undone, so these aren't the activation energies of diffusion. Climbing-image nudged elastic bands (NEBs) ran towards the likeliest neighbouring minima. A saddle was sought at each hump, and any that converged was relaxed down both sides, until saddles, or NEBs with no hump, joined the two ends, or a few rounds had run. The lowest hops found are given, with each sort of end in turn. Rates are from harmonic transition-state theory with quantum modes and no thermal expansion, times Skodje and Truhlar's tunnelling factor for a parabolic barrier. A prefactor is one saddle's rate divided by exp(−barrier/kT), so it includes the zero-point energy, which the barrier leaves out. Every method's rate has r²SCAN's prefactor, in which any other mode within 15 cm⁻¹ of zero counts as 15. The modes are the whole cell's, at the lower cutoff. Structures and charges are r²SCAN's. A way that was still unjoined after a few rounds of NEBs was dropped, unless those put it under every joined hop, in which case more were run. In, Ga and Zn count as bonded to O, F or N within 2.65, 2.35 and 2.5 Å, and to Cl within 0.35 more. Two anions are bonded within 2.1 Å, or 2.3 with Cl. A metal's count of O leaves out an added O₂. Its bond to O is broken or made if it passes that length by 0.15 Å on both sides.", "film's_making": "The film is modelled by 8 cubic, periodic and stoichiometric cells of 174 atoms, with no surface and no hydrogen of their own. A learned potential cooled each from a melt, at 10 K/ps from 1,900 to 700 K, at no pressure. r²SCAN relaxed the cells to zero pressure, though a cube keeps a shear stress of about 1 GPa, and aged them: it put a vacancy (neutral, and +2) or a proton at each O, or a hydride beside each metal atom, relaxed, undid that and relaxed again, and kept any form that was over 0.04 eV lower with no O–O or metal–metal bond. A wider search can still find lower ones. A sputtered or ALD film isn't made so, and its structure may differ.", "known_errors": "At 14 sites of seven such defects in two compositions, r²SCAN's search was repeated with about twice the starts and paths. Two, of F and Cl in an O's place, found lower starts and hadn't ended. Of the others' 14 lowest barriers, eight stayed within 0.05 eV, and six fell, by 3 to 23%, so a lower hop is often missed. Converged again in cells four times as large, in r²SCAN at the lower cutoff, 13 barriers moved by 0.06 eV (root mean square; 4% of their mean), and one of them by about 20%. Another, which moves 26 atoms, didn't converge there. At the same structures, 94 r²SCAN barriers, none of them O₂'s, differed in VASP by 0.05 eV (root mean square; 4% of their mean), and the oxide ion's by 9%. Against the RPA at the same structures, 131 barriers of F, Cl, N₂ and the oxide ion differed by 8% in r²SCAN, 4% in HSE06, 5% in DD-PBE0 and 14% in HISS (root mean squares, over their mean of 1.3 eV). These defects' prefactors weren't tested, and nor was the harmonic approximation.", "lab_check": "We know of no measured barrier or rate that is surely this defect's, so these values are unchecked.", "cell": {"atoms": "In12 Ga48 Zn12 O102", "side_Å": 13.08, "film's_density_g/cm³": 5.53}, "site": "cell 6, site 131 (Ga3), an O that was chosen at random, apart from its cell's others, though its defect then led to a lower form of the cell", "charges": [{"charge": "+1", "start": {"it_is": "a fluoride ion", "its_anions": [{"atom": "F", "its_metals_(and_how_many_O_each_has)": "Ga at 1.89 Å (3 O), Ga at 2.18 Å (4 O)", "Bader_charge_e": -0.81}]}, "search": "18 relaxations at neighbouring places, 15 NEBs and 12 saddles, some of which may be the same", "hops": [{"hop": "F moves to another place", "its_move_Å": 2.74, "its_metals": {"kept": "none", "lost": "Ga2", "gained": "GaZn"}, "from_its_site_at_the_start_and_the_end_Å": [0.3, 2.7], "an_O_ends_within_1_Å_of_where_it_was": false, "saddles_on_the_way": 1, "film's_change": {"furthest_move": "F by 2.74 Å", "move_over_0.5_Å": "1 F, 6 O, 2 Ga and 1 In", "bonds_broken": "1 In–O, 1 Ga–O and 1 Zn–O", "bonds_made": "2 Ga–O"}, "saddle": {"its_unstable_mode_moves_most": "F", "its_anions": [{"atom": "F", "its_metals_(and_how_many_O_each_has)": "Ga at 1.83 Å (3 O)", "Bader_charge_e": -0.8}], "atoms_within_3.5_Å_of_the_moving_F_xyz": "F 0.00 0.00 0.00; Ga -1.19 1.26 -0.58; O 2.44 0.02 0.69; Zn -1.24 -1.61 -1.56; Ga 1.39 0.36 2.17; O -2.31 0.04 -1.34; O -0.15 -0.43 2.72; O -0.02 -0.76 -2.88; O -1.97 2.06 0.87; O -0.47 2.32 -1.84; O -2.74 -1.32 1.08; Ga -1.51 -1.65 2.42; Ga 3.02 1.28 -0.56; O 1.01 2.20 2.35; Ga 1.64 -3.04 -0.31; O 0.07 -3.26 -1.19", "imaginary_wavenumber_cm⁻¹": 62}, "end": {"it_is": "a fluoride ion", "its_anions": [{"atom": "F", "its_metals_(and_how_many_O_each_has)": "Ga at 1.88 Å (3 O), Zn at 2.03 Å (3 O)", "Bader_charge_e": -0.77}]}, "end_over_the_start_eV": {"r²SCAN": -0.16, "HSE06": -0.34, "DD-PBE0": -0.39, "HISS": -0.5, "HSE06, relaxed": -0.33}, "barrier_eV": {"r²SCAN": 0.57, "HSE06": 0.41, "DD-PBE0": 0.37, "HISS": 0.3, "HSE06, relaxed": 0.42}, "barrier's_range_across_methods": {"eV": 0.26, "percent_of_their_mean": 64}, "zero-point_change_eV": 0.06, "rates": {"100 °C": {"prefactor_THz": 0.5, "log10_of_the_rate_per_second": {"r²SCAN": 4.0, "HSE06": 6.2, "DD-PBE0": 6.6, "HISS": 7.6, "HSE06, relaxed": 6.1}, "range_in_decades": 3.6}, "250 °C": {"prefactor_THz": 0.69, "log10_of_the_rate_per_second": {"r²SCAN": 6.4, "HSE06": 7.9, "DD-PBE0": 8.2, "HISS": 8.9, "HSE06, relaxed": 7.8}, "range_in_decades": 2.5}, "400 °C": {"prefactor_THz": 0.78, "log10_of_the_rate_per_second": {"r²SCAN": 7.6, "HSE06": 8.9, "DD-PBE0": 9.1, "HISS": 9.6, "HSE06, relaxed": 8.8}, "range_in_decades": 2.0}}}], "barriers_of_the_other_hops_that_were_found,_in_r²SCAN_at_the_lower_cutoff_eV": [1.2, 1.92, 1.96, 3.13], "notes": ["r²SCAN's search also met a minimum 0.33 eV under the start, with the defect 2.8 Å away and 3 of the atoms moved by over 0.5 Å."]}], "note_on_the_runs": "A run of rough relaxations has up to four, with the time of all and the steps of the longest.", "run_times": ["rough r²SCAN relaxations of a search, in our DFT code, 15 runs (174 atoms): 340 to 2,558 s each on 4 vCPUs (AMD EPYC, AMD EPYC 9755, Intel Xeon).", "rough r²SCAN bands, with their saddles and descents, in our DFT code, 28 runs (174 atoms): 276 to 4,299 s each on 4 vCPUs (AMD EPYC, AMD EPYC 9755, Intel Xeon).", "r²SCAN saddle search and single point, in our DFT code (174 atoms): 934 s on 8 vCPUs (Intel Xeon).", "single points in HSE06, DD-PBE0, HISS, with the search for lower states, in our DFT code, 2 runs (174 atoms): 43 to 76 s each on one H100.", "HSE06 saddle search and single point, in our DFT code (174 atoms): 36 s on one H100.", "r²SCAN relaxation and single point, in our DFT code (174 atoms): 245 s on 8 vCPUs (AMD EPYC).", "HSE06 relaxation and single point, in our DFT code (174 atoms): 24 s on one H100.", "the whole cell's rough r²SCAN force constants, by finite differences, in our DFT code, 2 runs (174 atoms): 245 to 257 s each on one H100."]}